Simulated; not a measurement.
{"series": "On a face-centred cubic metal's (111) face with an adatom, a metal atom takes 2 Cl and then 1 PMe₃", "what_changes": "the metal", "about": "These values are gathered from the members' own records, and the series may have further members that aren't given here. A pair of members is compared in the methods that have both. The methods disagree on it if two put it in opposite orders, each by more than any stated margin, and it's otherwise too close to tell if one is within that margin. Signs are counted likewise. A percentage is null where the mean size is within the margin. Agreement between methods doesn't show that they're right.", "quantities": [{"quantity": "the energy to take up the last ligand, in eV", "methods_and_checks": ["A model of a step in thermal atomic layer etching. Materials and reagents are varied systematically, so this pair needn't be a known or workable etch. Each value is the energy of its equation's right side less the left, so a large positive one is a very unfavourable step. What isn't in square brackets is a gas. Each gas is the one written molecule, though some would condense or form dimers, as those of Al and Ga do strongly. Plane-wave PAW DFT, with no zero-point terms. Learned potentials proposed the structures, r²SCAN+rVV10 converged them, and any other method is a single point on those. RPBE has no dispersion term, so can put a state that dispersion binds, as it does a large adsorbed molecule, far too high. This sort of step hasn't been checked against measurements on surfaces."], "members": [{"member": "Cu", "note": "[Cu with 2 Cl] + PMe₃ → [Cu with 2 Cl and 1 PMe₃]. With 2 Cl and 1 PMe₃, a ligand is mainly bonded to a terrace atom. PMe₃ is trimethylphosphine. Its own record lists a doubt.", "r²SCAN+rVV10": -1.76, "rev-vdW-DF2": -1.46, "RPBE": -0.52}, {"member": "Ir", "note": "[Ir with 2 Cl] + PMe₃ → [Ir with 2 Cl and 1 PMe₃]. PMe₃ is trimethylphosphine. By a learned potential, the surface with 2 Cl and 1 PMe₃ on its Ir atom is metastable by about 0.7 eV.", "r²SCAN+rVV10": -2.73, "rev-vdW-DF2": -2.43, "RPBE": -1.5}, {"member": "Ni", "note": "[Ni with 2 Cl] + PMe₃ → [Ni with 2 Cl and 1 PMe₃]. PMe₃ is trimethylphosphine. By a learned potential, the surface with 2 Cl and 1 PMe₃ on its Ni atom is metastable by about 1.1 eV. Its own record lists a doubt.", "r²SCAN+rVV10": -1.94, "rev-vdW-DF2": -1.73, "RPBE": -0.72}, {"member": "Rh", "note": "[Rh with 2 Cl] + PMe₃ → [Rh with 2 Cl and 1 PMe₃]. PMe₃ is trimethylphosphine. By a learned potential, the surface with 2 Cl and 1 PMe₃ on its Rh atom is metastable by about 0.6 eV. Its own record lists a doubt.", "r²SCAN+rVV10": -2.39, "rev-vdW-DF2": -2.09, "RPBE": -1.2}], "agreement": {"margin": 0.03, "rev-vdW-DF2 against r²SCAN+rVV10": {"on_each_member's_sign": {"agree": 4, "disagree": 0}, "on_each_pair's_order": {"agree": 6, "disagree": 0}, "mean_difference": 0.278, "mean_absolute_difference_as_percent_of_the_mean_size": 12.6, "mean_absolute_difference_in_changes_between_members_as_percent_of_their_mean_size": 8.0}, "RPBE against r²SCAN+rVV10": {"on_each_member's_sign": {"agree": 4, "disagree": 0}, "on_each_pair's_order": {"agree": 6, "disagree": 0}, "mean_difference": 1.22, "mean_absolute_difference_as_percent_of_the_mean_size": 55.3, "mean_absolute_difference_in_changes_between_members_as_percent_of_their_mean_size": 4.8}}}, {"quantity": "the energy for the atom to leave with its ligands, in eV", "methods_and_checks": ["A model of a step in thermal atomic layer etching. Materials and reagents are varied systematically, so this pair needn't be a known or workable etch. Each value is the energy of its equation's right side less the left, so a large positive one is a very unfavourable step. What isn't in square brackets is a gas. Each gas is the one written molecule, though some would condense or form dimers, as those of Al and Ga do strongly. Plane-wave PAW DFT, with no zero-point terms. Learned potentials proposed the structures, r²SCAN+rVV10 converged them, and any other method is a single point on those. RPBE has no dispersion term, so can put a state that dispersion binds, as it does a large adsorbed molecule, far too high. This sort of step hasn't been checked against measurements on surfaces."], "members": [{"member": "Cu", "note": "[Cu with 2 Cl and 1 PMe₃] → [flat surface] + CuCl₂(PMe₃). With 2 Cl and 1 PMe₃, a ligand is mainly bonded to a terrace atom. Its own record lists a doubt.", "r²SCAN+rVV10": 3.26, "rev-vdW-DF2": 2.76, "RPBE": 1.08}, {"member": "Ir", "note": "[Ir with 2 Cl and 1 PMe₃] → [flat surface] + IrCl₂(PMe₃). By a learned potential, the surface with 2 Cl and 1 PMe₃ on its Ir atom is metastable by about 0.7 eV.", "r²SCAN+rVV10": 4.18, "rev-vdW-DF2": 3.87, "RPBE": 1.91}, {"member": "Ni", "note": "[Ni with 2 Cl and 1 PMe₃] → [flat surface] + NiCl₂(PMe₃). In r²SCAN+rVV10 another spin of NiCl₂(PMe₃) lies within 0.3 eV, which the other methods didn't calculate and may prefer. By a learned potential, the surface with 2 Cl and 1 PMe₃ on its Ni atom is metastable by about 1.1 eV. Its own record lists a doubt.", "r²SCAN+rVV10": 3.55, "rev-vdW-DF2": 2.98, "RPBE": 1.3}, {"member": "Rh", "note": "[Rh with 2 Cl and 1 PMe₃] → [flat surface] + RhCl₂(PMe₃). By a learned potential, the surface with 2 Cl and 1 PMe₃ on its Rh atom is metastable by about 0.6 eV. Its own record lists a doubt.", "r²SCAN+rVV10": 4.05, "rev-vdW-DF2": 3.68, "RPBE": 1.84}], "agreement": {"margin": 0.03, "rev-vdW-DF2 against r²SCAN+rVV10": {"on_each_member's_sign": {"agree": 4, "disagree": 0}, "on_each_pair's_order": {"agree": 6, "disagree": 0}, "mean_difference": -0.437, "mean_absolute_difference_as_percent_of_the_mean_size": 11.6, "mean_absolute_difference_in_changes_between_members_as_percent_of_their_mean_size": 27.9}, "RPBE against r²SCAN+rVV10": {"on_each_member's_sign": {"agree": 4, "disagree": 0}, "on_each_pair's_order": {"agree": 6, "disagree": 0}, "mean_difference": -2.23, "mean_absolute_difference_as_percent_of_the_mean_size": 59.2, "mean_absolute_difference_in_changes_between_members_as_percent_of_their_mean_size": 9.5}}}, {"quantity": "the energy of the whole removal from this site, in eV", "methods_and_checks": ["A model of a step in thermal atomic layer etching. Materials and reagents are varied systematically, so this pair needn't be a known or workable etch. Each value is the energy of its equation's right side less the left, so a large positive one is a very unfavourable step. What isn't in square brackets is a gas. Each gas is the one written molecule, though some would condense or form dimers, as those of Al and Ga do strongly. Plane-wave PAW DFT, with no zero-point terms. Learned potentials proposed the structures, r²SCAN+rVV10 converged them, and any other method is a single point on those. RPBE has no dispersion term, so can put a state that dispersion binds, as it does a large adsorbed molecule, far too high. This sort of step hasn't been checked against measurements on surfaces."], "members": [{"member": "Cu", "note": "[surface] + 2 HCl + PMe₃ → [flat surface] + CuCl₂(PMe₃) + H₂. Its own record lists a doubt.", "r²SCAN+rVV10": -1.42, "rev-vdW-DF2": -1.15, "RPBE": -1.08}, {"member": "Ir", "note": "[surface] + 2 HCl + PMe₃ → [flat surface] + IrCl₂(PMe₃) + H₂.", "r²SCAN+rVV10": -1.47, "rev-vdW-DF2": -1.12, "RPBE": -1.15}, {"member": "Ni", "note": "[surface] + 2 HCl + PMe₃ → [flat surface] + NiCl₂(PMe₃) + H₂. In r²SCAN+rVV10 another spin of NiCl₂(PMe₃) lies within 0.3 eV, which the other methods didn't calculate and may prefer. Its own record lists a doubt.", "r²SCAN+rVV10": -1.94, "rev-vdW-DF2": -1.65, "RPBE": -1.45}, {"member": "Rh", "note": "[surface] + 2 HCl + PMe₃ → [flat surface] + RhCl₂(PMe₃) + H₂. Its own record lists a doubt.", "r²SCAN+rVV10": -1.62, "rev-vdW-DF2": -1.38, "RPBE": -1.25}], "agreement": {"margin": 0.03, "rev-vdW-DF2 against r²SCAN+rVV10": {"on_each_member's_sign": {"agree": 4, "disagree": 0}, "on_each_pair's_order": {"agree": 5, "disagree": 0, "too_close_to_tell": 1}, "mean_difference": 0.288, "mean_absolute_difference_as_percent_of_the_mean_size": 17.8, "mean_absolute_difference_in_changes_between_members_as_percent_of_their_mean_size": 20.5}, "RPBE against r²SCAN+rVV10": {"on_each_member's_sign": {"agree": 4, "disagree": 0}, "on_each_pair's_order": {"agree": 6, "disagree": 0}, "mean_difference": 0.38, "mean_absolute_difference_as_percent_of_the_mean_size": 23.6, "mean_absolute_difference_in_changes_between_members_as_percent_of_their_mean_size": 31.6}}}, {"quantity": "the energy of the whole removal from the bulk crystal, in eV", "methods_and_checks": ["A model of a step in thermal atomic layer etching. Materials and reagents are varied systematically, so this pair needn't be a known or workable etch. Each value is the energy of its equation's right side less the left, so a large positive one is a very unfavourable step. What isn't in square brackets is a gas. Each gas is the one written molecule, though some would condense or form dimers, as those of Al and Ga do strongly. Plane-wave PAW DFT, with no zero-point terms. Learned potentials proposed the structures, r²SCAN+rVV10 converged them, and any other method is a single point on those. RPBE has no dispersion term, so can put a state that dispersion binds, as it does a large adsorbed molecule, far too high. This sort of step hasn't been checked against measurements on surfaces."], "members": [{"member": "Cu", "note": "[Cu's share of the crystal] + 2 HCl + PMe₃ → CuCl₂(PMe₃) + H₂. Its own record lists a doubt.", "r²SCAN+rVV10": -0.46, "rev-vdW-DF2": -0.32, "RPBE": -0.36}, {"member": "Ir", "note": "[Ir's share of the crystal] + 2 HCl + PMe₃ → IrCl₂(PMe₃) + H₂.", "r²SCAN+rVV10": 0.67, "rev-vdW-DF2": 0.86, "RPBE": 0.64}, {"member": "Ni", "note": "[Ni's share of the crystal] + 2 HCl + PMe₃ → NiCl₂(PMe₃) + H₂. In r²SCAN+rVV10 another spin of NiCl₂(PMe₃) lies within 0.3 eV, which the other methods didn't calculate and may prefer. Its own record lists a doubt.", "r²SCAN+rVV10": -0.63, "rev-vdW-DF2": -0.51, "RPBE": -0.45}, {"member": "Rh", "note": "[Rh's share of the crystal] + 2 HCl + PMe₃ → RhCl₂(PMe₃) + H₂. Its own record lists a doubt.", "r²SCAN+rVV10": -0.03, "rev-vdW-DF2": 0.24, "RPBE": 0.05}], "agreement": {"margin": 0.03, "rev-vdW-DF2 against r²SCAN+rVV10": {"on_each_member's_sign": {"agree": 3, "disagree": 0, "too_close_to_tell": 1}, "on_each_pair's_order": {"agree": 6, "disagree": 0}, "mean_difference": 0.18, "mean_absolute_difference_as_percent_of_the_mean_size": 40.2, "mean_absolute_difference_in_changes_between_members_as_percent_of_their_mean_size": 11.5}, "RPBE against r²SCAN+rVV10": {"on_each_member's_sign": {"agree": 3, "disagree": 0, "too_close_to_tell": 1}, "on_each_pair's_order": {"agree": 6, "disagree": 0}, "mean_difference": 0.0825, "mean_absolute_difference_as_percent_of_the_mean_size": 21.8, "mean_absolute_difference_in_changes_between_members_as_percent_of_their_mean_size": 15.0}}}]}